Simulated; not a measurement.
{"formula": "Ca4AsAt5", "space_group": "C2/m", "property": "orbital make-up of the electronic states", "method": {"name": "r²SCAN+rVV10, with Löwdin's projections of the states", "program": "our DFT code", "known_error": "In our tests on 61 crystals, our DFT code and VASP agreed within 0.05 eV on a centre and 1 point on a share nine times in ten, but another choice of orbitals often changes a share by 10 to 60% of itself, and typically moves a centre by 0.1 eV, or by 0.3 for an early metal's d and 0.7 for a metal's p."}, "notes": ["Our DFT code projects the states on free atoms' orbitals, made orthogonal by Löwdin's method, and our own script averages over energy, so counts and shares are approximate.", "A shell's centre is the mean energy of the middle 80% of its filled states, over all its element's atoms, and its marks are the means around their 10% and 90% points. Its count includes its share of the bonds, so a formally empty shell has one too.", "Energies are from the valence-band top, and states are counted down to −17 eV. A shell may have gaps between its marks, so its centre is a mean and needn't be a level. Weight in a distant band can pull a mark far out, and the centre too.", "The shares of the highest filled and the lowest empty state are means over any states that are degenerate with them. Those within 0.3 eV can differ, since a flatter band nearby can outweigh that state.", "The rest of the states lies in shells that aren't named, such as most elements' outer s, or in no orbital, as between the atoms. Most metals' empty p shells aren't projected on, so their neighbours' counts and shares take in part of that weight.", "The empty d shell of Ca is projected on for the shares, and not for the counts.", "The d shell of Ca is wide enough to take in part of the neighbours' states, so its weight in the filled states can be too high.", "These states are calculated without spin–orbit coupling, which would split At 6p.", "The remaining notes are on the crystal's structure and ground state.", "Nearly all the compounds of At from which the hull is built are copies of like elements' compounds, so a missing competing phase is likelier than usual.", "Spin–orbit coupling, left out unless a result names it, is strong in At. In our r²SCAN tests it raised four astatides' formation energies by 0.2 eV per At atom, lowered KAtF₄'s by as much, and narrowed the astatides' gaps by up to 0.9 eV.", "The gap in r²SCAN+rVV10 is typically 20 to 30% too narrow, by our tests.", "With spin–orbit coupling a gap in r²SCAN+rVV10 is usually too narrow, so it needn't be nearer the real one than the gap without."], "values": {"filled_shells": {"As 4s": {"electrons_per_atom": 1.8, "centre_eV": -8.87, "lower_mark_eV": -9.0, "upper_mark_eV": -8.5}, "As 4p": {"electrons_per_atom": 5.0, "centre_eV": -0.61, "lower_mark_eV": -1.8, "upper_mark_eV": -0.3}, "At 6p": {"electrons_per_atom": 5.7, "centre_eV": -2.23, "lower_mark_eV": null, "upper_mark_eV": -1.2}}, "shares_within_0.3_eV_of_the_valence_band_top_percent": {"As 4p": 65, "Ca 3d": 21, "At 6p": 13, "the rest": 2}, "shares_within_0.3_eV_of_the_conduction_band_bottom_percent": {"Ca 3d": 88, "At 6p": 3, "the rest": 9}, "shares_of_the_highest_filled_state_percent": {"As 4p": 68, "Ca 3d": 19, "At 6p": 12, "the rest": 1}, "shares_of_the_lowest_empty_state_percent": {"Ca 3d": 89, "At 6p": 2, "the rest": 9}}, "structure": {"cell": {"a": 19.652, "b": 4.441, "c": 8.916, "beta": 103.41}, "sites": [["Ca", "4i", 0.1521, 0, 0.0801], ["Ca", "4i", 0.4976, 0, 0.7796], ["As", "2a", 0, 0, 0], ["At", "2c", 0, 0, 0.5], ["At", "4i", 0.3299, 0, 0.6565], ["At", "4i", 0.3303, 0, 0.175]], "relaxed_in": "r²SCAN+rVV10", "starting_structure": "a guess, made by putting other elements into another crystal's structure, with its cell estimated from like compounds, by learned potentials and a fit to DFT's volumes"}, "ground_state": {"method": "r²SCAN+rVV10", "program": "our DFT code", "energy_above_hull_meV_per_atom": 10, "magnetic_order": "none"}, "notes_on_the_results": {"notes": ["Part of At 6p lies far down, among the s bands, which pull its lower mark down to −3.3 eV, so that isn't given as a value."]}, "run_times": {"this_property": ["Our DFT code, r²SCAN+rVV10 single point with density of states, 2 runs (10 atoms, 108 k-points, 1,183-point k-mesh for the density of states): 44 s to 1.9 min each on 16 vCPUs.", "Of these, the runs added for the analysis of the shells (methods run: r²SCAN+rVV10) used 31 vCPU-minutes.", "Of these, the runs added for the analysis of the band edges (methods run: r²SCAN+rVV10) used 12 vCPU-minutes.", "A calculation may also rest on runs that weren't added for it."]}}